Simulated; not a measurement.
{"material": "Fm-3m PbS(110) on I4₁/amd HfSiO₄(100)", "family": "junctions of semiconductors and insulators", "design": {"substrate": "HfSiO4", "film": "PbS", "fit": 1}, "method": "One abrupt interface between two stoichiometric slabs in vacuum, at 0 K, with the film strained to the substrate. Indices are on the axes of each space group's standard setting. Each crystal was relaxed beforehand in r²SCAN+rVV10 in VASP. The learned potential PET-MAD ranked its faces and endings, and with D3 chose the arrangement, and but for magnetic metals and some other magnets set the film's thinning and inner displacements and each slab's far face, which DFT holds as they are. r²SCAN+rVV10 in our DFT code (PAW, 480 eV, dipole correction) relaxed up to 6 Å on each side of the interface, and the same atoms of each slab alone, for up to three pairs of endings. The values are those of the pair with the highest work of separation less the cost of its two cuts, which is the potential's less what the bare slabs gain in DFT. Band edges are those of the unstrained bulk crystals in HSE06, plus any spin–orbit shift, lined up by the atoms' potentials in each slab's middle, and followed to the interface along any field there. The spin–orbit shifts of PbS are HSE06's own, on that build. They're how far the whole zone's edges move, against the mean potential, when the coupling is turned on. The spin–orbit shifts of HfSiO₄ are from r²SCAN in VASP.", "check_against_measurements": {"summary": "The valence offsets were compared with published measurements on 103 pairs, whatever face was measured, and the conduction offsets on 40, many of them derived from measured gaps. They were 0.91 and 0.93 eV off (root mean square). Half of the valence offsets were within 0.38 eV, but 19 missed by over 1 eV, and the worst by 3.9 eV. Sorted afterwards, those with a face that is said to be made neutral by a partly filled plane, or with a warning of a field, did no better than predicting no change, and those with a gap of over 6 eV were about 1.2 eV off. The work and the dipole are unchecked. About a fifth of the library was added after this comparison: most of its magnets, ordered alloys and semimetals, every crystal of over 24 atoms, and those with Pr, Nd or a noble gas.", "properties": {"valence offset": {"bar": "missed, with a mean error in a change of 0.92 eV, against a bar of 0.35 and 1.76 for predicting no change", "least_change_taken_as_resolved": "0.95 eV"}, "conduction offset": {"bar": "missed, with a mean error in a change of 0.70 eV, against a bar of 0.35 and 1.42 for predicting no change", "least_change_taken_as_resolved": "0.95 eV"}}}, "known_limit": "Our DFT code often warns that a k-mesh, which is shifted off Γ, lacks the crystal's symmetry. For 107 bulk crystals with that warning, the HSE06 gaps were within 0.1 eV of VASP's. Its effect on the slabs is untested.", "warnings": ["Nothing tests how far the two crystals would react in time, or whether this interface could be grown. Other faces, endings or oxygen contents can give very different values."], "caution": "Some of these results are doubtful; see the notes after them.", "substrate": {"formula": "HfSiO4", "space_group": "I4_1/amd", "lattice_lengths_A": [6.557, 6.557, 5.963], "face": "(100)", "cells_in_the_ending": 1, "outer_planes_before_relaxing": "O₂, Hf₂Si₂O₄ at 1.2 Å, O₂ at 2.4 Å", "on_the_relaxed_bare_face": "each element's outermost atom lies at a depth of 0.0 Å for O, 1.1 Å for Si and 1.2 Å for Hf", "hse06_gap_eV": 7.28, "r2scan_rvv10_gap_without_spin_orbit_coupling_eV": 6.06, "spin_orbit_coupling_included": true, "bare_ionisation_energy_eV": 9.15, "bare_electron_affinity_eV": 1.87}, "film": {"formula": "PbS", "space_group": "Fm-3m", "lattice_lengths_A": [5.944, 5.944, 5.944], "face": "(110)", "cells_in_the_ending": 1, "outer_planes_before_relaxing": "PbS, PbS at 2.1 Å", "on_the_relaxed_bare_face": "each element's outermost atom lies at a depth of 0.0 Å for Pb and 0.1 Å for S", "note": "The lattice lengths are the unstrained crystal's, and the bare levels the strained film's.", "hse06_gap_eV": 0.3, "r2scan_rvv10_gap_without_spin_orbit_coupling_eV": 0.59, "spin_orbit_coupling_included": true, "bare_ionisation_energy_eV": 4.55, "bare_electron_affinity_eV": 4.25}, "fit": "3 cells of PbS(110) on 2 of HfSiO₄(100), with [001] along [001], in 78.2 Å² and 210 atoms; the film is strained by +4.0% and +0.3% in the plane and −2.7% along its normal", "values": {"valence_offset_eV": 3.63, "conduction_offset_eV": -3.35, "work_of_separation_J_per_m2": 0.93, "shortest_distance_across_A": 2.29, "interface_dipole_eV": -0.98, "alignment": "straddling (type I), with the lower conduction edge in PbS and the higher valence edge in PbS"}, "standard_errors": {}, "definitions": {"valence_offset_eV": "The film's valence edge less the substrate's.", "conduction_offset_eV": "The film's conduction edge less the substrate's.", "work_of_separation_J_per_m2": "The energy to part the interface into two relaxed slabs, with the film still strained.", "shortest_distance_across_A": "The shortest distance between an atom of the substrate and one of the film.", "interface_dipole_eV": "How far joining raises the film's levels against the substrate's, from where a common vacuum level puts them."}, "search": ["the learned potential PET-MAD, with D3's dispersion, relaxed 32 placings, and has a work of separation of 0.90 J/m² for this one", "HfSiO₄ ends, before relaxing and in one cell of its face, in O₂, Hf₂Si₂O₄ at 1.2 Å, O₂ at 2.4 Å", "PbS ends, before relaxing and in one cell of its face, in PbS, PbS at 2.1 Å"], "other_endings": [], "bonding": "shortest distance across 2.29 Å (Pb–O, the film's atom first); contacts within 1.17 times their covalent radii and 0.7 Å of both atoms' shortest: Pb–O 3.8 per nm² at 2.29–2.39 Å, S–Hf 3.8 per nm² at 2.82–2.85 Å", "structure": {"cell_A": [[5.963, 0.0, 0.0], [0.0, 13.114, 0.0], [0.0, 0.0, 56.0]], "symbols": "O O Hf Hf Si Si O O O O O O O O Hf Hf Si Si O O O O O O O O Hf Hf Si Si O O O O O O O O Hf Hf Si Si O O O O O O O O Hf Hf Si Si O O O O O O O O Hf Hf Si Si O O O O O O O O Hf Hf Si Si O O O O O O O O Hf Hf Si Si O O O O O O O O Hf Hf Si Si O O O O O O O O Hf Hf Si Si O O O O O O O O Hf Hf Si Si O O O O O O O O Hf Hf Si Si O O O O O O Pb S Pb S Pb S Pb S Pb S Pb S Pb S Pb S Pb S Pb S Pb S Pb S Pb S Pb S Pb S Pb S Pb S Pb S Pb S Pb S Pb S Pb S Pb S Pb S Pb S Pb S Pb S Pb S Pb S Pb S Pb S Pb S Pb S", "substrate_atoms": 144, "positions_from_the_learned_potential_A": [[4.72, 3.28, 7.48], [5.71, 0.0, 7.48], [1.42, 13.11, 8.72], [3.05, 3.28, 8.72], [5.93, 3.28, 8.54], [4.51, 13.11, 8.54], [1.11, 2.09, 8.54], [3.36, 1.18, 8.54], [1.11, 4.46, 8.53], [3.36, 5.37, 8.53], [5.49, 13.11, 9.89], [4.95, 3.28, 9.89], [1.88, 6.56, 10.74], [2.59, 3.28, 10.74], [4.49, 3.28, 11.94], [5.94, 6.56, 11.94], [2.97, 6.56, 11.95], [1.5, 3.28, 11.95], [4.04, 5.34, 11.95], [0.43, 4.49, 11.95], [4.04, 1.21, 11.95], [0.43, 2.06, 11.95], [2.57, 3.28, 13.16], [1.9, 6.56, 13.16], [4.89, 3.28, 14.02], [5.55, 6.56, 14.02], [1.49, 6.56, 15.23], [2.98, 3.28, 15.23], [0.0, 3.28, 15.23], [4.47, 6.56, 15.23], [1.08, 2.07, 15.23], [3.4, 1.21, 15.23], [1.08, 4.49, 15.23], [3.4, 5.34, 15.23], [5.55, 0.0, 16.44], [4.89, 3.28, 16.44], [1.9, 6.56, 17.29], [2.57, 3.28, 17.29], [4.47, 3.28, 18.51], [0.0, 6.56, 18.51], [2.98, 6.56, 18.51], [1.49, 3.28, 18.51], [4.06, 5.34, 18.51], [0.41, 4.49, 18.51], [4.06, 1.21, 18.51], [0.41, 2.07, 18.51], [2.57, 3.28, 19.72], [1.9, 6.56, 19.72], [4.89, 3.28, 20.57], [5.55, 6.56, 20.57], [1.5, 6.55, 21.77], [2.98, 3.28, 21.77], [5.96, 3.28, 21.78], [4.48, 6.56, 21.79], [1.07, 2.07, 21.79], [3.41, 1.21, 21.8], [1.07, 4.49, 21.78], [3.41, 5.35, 21.79], [5.56, 13.1, 23.02], [4.9, 3.28, 23.02], [1.91, 6.53, 23.84], [2.56, 3.28, 23.83], [4.48, 3.28, 25.07], [0.02, 13.1, 25.09], [2.99, 0.02, 25.05], [1.5, 3.28, 25.06], [4.11, 5.36, 25.12], [0.42, 4.49, 25.12], [4.11, 1.2, 25.11], [0.41, 2.07, 25.12], [2.64, 3.28, 26.2], [1.9, 0.04, 26.25], [4.72, 9.83, 7.48], [5.71, 6.56, 7.48], [1.42, 6.56, 8.72], [3.05, 9.83, 8.72], [5.93, 9.83, 8.54], [4.51, 6.55, 8.54], [1.11, 8.65, 8.54], [3.36, 7.74, 8.54], [1.11, 11.02, 8.53], [3.36, 11.93, 8.53], [5.49, 6.56, 9.89], [4.95, 9.84, 9.89], [1.88, 13.11, 10.74], [2.59, 9.84, 10.74], [4.49, 9.84, 11.94], [5.94, 13.11, 11.94], [2.97, 13.11, 11.95], [1.5, 9.83, 11.95], [4.04, 11.9, 11.95], [0.43, 11.05, 11.95], [4.04, 7.77, 11.95], [0.43, 8.62, 11.95], [2.57, 9.84, 13.16], [1.9, 13.11, 13.16], [4.89, 9.84, 14.02], [5.55, 13.11, 14.02], [1.49, 13.11, 15.23], [2.98, 9.84, 15.23], [0.0, 9.84, 15.23], [4.47, 13.11, 15.23], [1.08, 8.62, 15.23], [3.4, 7.77, 15.23], [1.08, 11.05, 15.23], [3.4, 11.9, 15.23], [5.55, 6.56, 16.44], [4.89, 9.84, 16.44], [1.9, 13.11, 17.29], [2.57, 9.84, 17.29], [4.47, 9.84, 18.51], [0.0, 13.11, 18.51], [2.98, 13.11, 18.51], [1.49, 9.84, 18.51], [4.06, 11.9, 18.51], [0.41, 11.05, 18.51], [4.06, 7.77, 18.51], [0.41, 8.62, 18.51], [2.57, 9.84, 19.72], [1.9, 13.11, 19.72], [4.89, 9.84, 20.57], [5.55, 13.11, 20.57], [1.5, 0.01, 21.77], [2.97, 9.84, 21.76], [0.01, 9.84, 21.76], [4.48, 13.11, 21.79], [1.07, 8.62, 21.78], [3.41, 7.77, 21.8], [1.07, 11.05, 21.78], [3.41, 11.9, 21.8], [5.56, 6.56, 23.02], [4.89, 9.84, 22.99], [1.91, 0.02, 23.84], [2.56, 9.84, 23.85], [4.47, 9.84, 24.96], [0.02, 6.57, 25.09], [2.99, 6.54, 25.05], [1.55, 9.84, 25.13], [4.06, 11.9, 25.01], [0.42, 11.02, 25.14], [4.05, 7.78, 25.0], [0.42, 8.65, 25.13], [2.7, 9.84, 26.29], [1.9, 6.53, 26.25], [2.68, 12.05, 48.52], [5.33, 12.04, 48.44], [5.48, 1.11, 46.66], [2.46, 1.12, 46.72], [2.46, 12.04, 44.42], [5.65, 12.04, 44.39], [5.52, 1.11, 42.44], [2.54, 1.11, 42.44], [2.54, 12.04, 40.4], [5.52, 12.04, 40.4], [5.52, 1.11, 38.35], [2.54, 1.11, 38.35], [2.54, 12.04, 36.31], [5.52, 12.04, 36.31], [5.52, 1.11, 34.26], [2.54, 1.11, 34.26], [2.56, 12.02, 32.21], [5.57, 11.93, 32.13], [5.38, 1.1, 29.8], [2.55, 0.94, 30.14], [2.5, 11.93, 28.17], [5.25, 12.39, 27.77], [2.68, 3.3, 48.52], [5.33, 3.3, 48.44], [5.48, 5.49, 46.66], [2.46, 5.49, 46.72], [2.46, 3.3, 44.42], [5.65, 3.3, 44.39], [5.52, 5.49, 42.44], [2.54, 5.49, 42.44], [2.54, 3.3, 40.4], [5.52, 3.3, 40.4], [5.52, 5.49, 38.35], [2.54, 5.49, 38.35], [2.54, 3.3, 36.31], [5.52, 3.3, 36.31], [5.52, 5.49, 34.26], [2.54, 5.49, 34.26], [2.6, 3.3, 32.28], [5.4, 3.3, 32.33], [5.38, 5.49, 29.81], [2.56, 5.66, 30.15], [2.41, 3.3, 28.47], [5.12, 3.3, 27.94], [2.68, 7.68, 48.52], [5.33, 7.67, 48.44], [5.48, 9.86, 46.66], [2.46, 9.86, 46.72], [2.46, 7.67, 44.42], [5.65, 7.67, 44.39], [5.52, 9.86, 42.44], [2.54, 9.86, 42.44], [2.54, 7.67, 40.4], [5.52, 7.67, 40.4], [5.52, 9.86, 38.35], [2.54, 9.86, 38.35], [2.54, 7.67, 36.31], [5.52, 7.67, 36.31], [5.52, 9.86, 34.26], [2.54, 9.86, 34.26], [2.57, 7.7, 32.21], [5.57, 7.79, 32.13], [5.53, 9.86, 30.2], [2.75, 9.86, 30.36], [2.5, 7.78, 28.16], [5.25, 7.31, 27.76]], "relaxed_positions_A": [[4.72, 3.28, 7.48], [5.71, 0.0, 7.48], [1.42, 13.11, 8.72], [3.05, 3.28, 8.72], [5.93, 3.28, 8.54], [4.51, 13.11, 8.54], [1.11, 2.09, 8.54], [3.36, 1.18, 8.54], [1.11, 4.46, 8.53], [3.36, 5.37, 8.53], [5.49, 13.11, 9.89], [4.95, 3.28, 9.89], [1.88, 6.56, 10.74], [2.59, 3.28, 10.74], [4.49, 3.28, 11.94], [5.94, 6.56, 11.94], [2.97, 6.56, 11.95], [1.5, 3.28, 11.95], [4.04, 5.34, 11.95], [0.43, 4.49, 11.95], [4.04, 1.21, 11.95], [0.43, 2.06, 11.95], [2.57, 3.28, 13.16], [1.9, 6.56, 13.16], [4.89, 3.28, 14.02], [5.55, 6.56, 14.02], [1.49, 6.56, 15.23], [2.98, 3.28, 15.23], [0.0, 3.28, 15.23], [4.47, 6.56, 15.23], [1.08, 2.07, 15.23], [3.4, 1.21, 15.23], [1.08, 4.49, 15.23], [3.4, 5.34, 15.23], [5.55, 0.0, 16.44], [4.89, 3.28, 16.44], [1.9, 6.56, 17.29], [2.57, 3.28, 17.29], [4.47, 3.28, 18.51], [0.0, 6.56, 18.51], [2.98, 6.56, 18.51], [1.49, 3.28, 18.51], [4.06, 5.34, 18.51], [0.41, 4.49, 18.51], [4.06, 1.21, 18.51], [0.41, 2.07, 18.51], [2.57, 3.28, 19.72], [1.9, 6.56, 19.72], [4.89, 3.28, 20.57], [5.55, 6.56, 20.57], [1.5, 6.55, 21.79], [2.99, 3.28, 21.79], [5.96, 3.28, 21.79], [4.49, 6.56, 21.8], [1.07, 2.07, 21.78], [3.41, 1.21, 21.79], [1.07, 4.49, 21.78], [3.41, 5.35, 21.79], [5.56, 13.1, 23.02], [4.89, 3.28, 23.02], [1.92, 6.53, 23.84], [2.55, 3.28, 23.82], [4.49, 3.28, 25.11], [0.02, 13.11, 25.12], [2.99, 0.02, 25.05], [1.5, 3.28, 25.06], [4.11, 5.36, 25.12], [0.41, 4.49, 25.11], [4.11, 1.2, 25.11], [0.41, 2.07, 25.11], [2.64, 3.28, 26.21], [1.9, 0.04, 26.24], [4.72, 9.83, 7.48], [5.71, 6.56, 7.48], [1.42, 6.56, 8.72], [3.05, 9.83, 8.72], [5.93, 9.83, 8.54], [4.51, 6.55, 8.54], [1.11, 8.65, 8.54], [3.36, 7.74, 8.54], [1.11, 11.02, 8.53], [3.36, 11.93, 8.53], [5.49, 6.56, 9.89], [4.95, 9.84, 9.89], [1.88, 13.11, 10.74], [2.59, 9.84, 10.74], [4.49, 9.84, 11.94], [5.94, 13.11, 11.94], [2.97, 13.11, 11.95], [1.5, 9.83, 11.95], [4.04, 11.9, 11.95], [0.43, 11.05, 11.95], [4.04, 7.77, 11.95], [0.43, 8.62, 11.95], [2.57, 9.84, 13.16], [1.9, 13.11, 13.16], [4.89, 9.84, 14.02], [5.55, 13.11, 14.02], [1.49, 13.11, 15.23], [2.98, 9.84, 15.23], [0.0, 9.84, 15.23], [4.47, 13.11, 15.23], [1.08, 8.62, 15.23], [3.4, 7.77, 15.23], [1.08, 11.05, 15.23], [3.4, 11.9, 15.23], [5.55, 6.56, 16.44], [4.89, 9.84, 16.44], [1.9, 13.11, 17.29], [2.57, 9.84, 17.29], [4.47, 9.84, 18.51], [0.0, 13.11, 18.51], [2.98, 13.11, 18.51], [1.49, 9.84, 18.51], [4.06, 11.9, 18.51], [0.41, 11.05, 18.51], [4.06, 7.77, 18.51], [0.41, 8.62, 18.51], [2.57, 9.84, 19.72], [1.9, 13.11, 19.72], [4.89, 9.84, 20.57], [5.55, 13.11, 20.57], [1.5, 0.01, 21.79], [2.97, 9.84, 21.77], [0.01, 9.84, 21.77], [4.49, 13.11, 21.8], [1.07, 8.62, 21.78], [3.41, 7.78, 21.79], [1.07, 11.05, 21.78], [3.41, 11.9, 21.79], [5.56, 6.57, 23.02], [4.89, 9.84, 22.99], [1.92, 0.02, 23.83], [2.55, 9.84, 23.84], [4.47, 9.84, 24.97], [0.02, 6.57, 25.12], [2.99, 6.54, 25.06], [1.55, 9.84, 25.12], [4.05, 11.9, 24.99], [0.42, 11.02, 25.12], [4.05, 7.78, 24.98], [0.43, 8.65, 25.11], [2.7, 9.84, 26.27], [1.9, 6.53, 26.25], [2.69, 12.04, 48.49], [5.34, 12.03, 48.41], [5.5, 1.11, 46.63], [2.48, 1.11, 46.7], [2.47, 12.04, 44.39], [5.66, 12.04, 44.36], [5.53, 1.11, 42.42], [2.55, 1.11, 42.42], [2.55, 12.04, 40.37], [5.53, 12.04, 40.37], [5.53, 1.11, 38.33], [2.55, 1.11, 38.33], [2.55, 12.04, 36.28], [5.53, 12.04, 36.28], [5.53, 1.11, 34.24], [2.55, 1.11, 34.24], [2.57, 12.01, 32.22], [5.59, 11.93, 32.08], [5.41, 1.1, 29.81], [2.56, 0.92, 30.11], [2.5, 11.92, 28.2], [5.26, 12.38, 27.74], [2.69, 3.3, 48.49], [5.34, 3.29, 48.41], [5.5, 5.48, 46.63], [2.48, 5.48, 46.7], [2.47, 3.29, 44.39], [5.66, 3.29, 44.36], [5.53, 5.48, 42.42], [2.55, 5.48, 42.42], [2.55, 3.29, 40.37], [5.53, 3.29, 40.37], [5.53, 5.48, 38.33], [2.55, 5.48, 38.33], [2.55, 3.29, 36.28], [5.53, 3.29, 36.28], [5.53, 5.48, 34.24], [2.55, 5.48, 34.24], [2.6, 3.3, 32.29], [5.4, 3.29, 32.26], [5.42, 5.48, 29.81], [2.57, 5.66, 30.12], [2.41, 3.29, 28.49], [5.13, 3.29, 27.88], [2.69, 7.67, 48.49], [5.34, 7.66, 48.41], [5.5, 9.85, 46.63], [2.48, 9.86, 46.7], [2.47, 7.66, 44.39], [5.66, 7.67, 44.36], [5.53, 9.85, 42.42], [2.55, 9.85, 42.42], [2.55, 7.66, 40.37], [5.53, 7.66, 40.37], [5.53, 9.85, 38.33], [2.55, 9.85, 38.33], [2.55, 7.66, 36.28], [5.53, 7.66, 36.28], [5.53, 9.85, 34.24], [2.55, 9.85, 34.24], [2.57, 7.69, 32.22], [5.59, 7.77, 32.08], [5.54, 9.85, 30.19], [2.74, 9.85, 30.34], [2.5, 7.78, 28.19], [5.26, 7.31, 27.74]], "largest_force_eV_per_A": 0.019}, "notes_on_the_results": {"warnings": ["Spin–orbit coupling may close or invert PbS's gap, so its edges may be out by a few tenths of an eV.", "The comparison with measurements had no search of the whole zone, and took every spin–orbit shift from r²SCAN, so it doesn't test how the edges of PbS are found here."]}, "run_times": ["structure search with the learned potential PET-MAD and D3 (210 atoms): 410 s on 16 vCPUs (Intel Xeon).", "r²SCAN+rVV10 potentials and edges of a bulk crystal in our DFT code, 2 runs (2 to 12 atoms): 5 to 7 s each on 16 vCPUs (AMD EPYC).", "HSE06 band edges of a bulk crystal in our DFT code, 2 runs (2 to 12 atoms): 8 to 29 s each on 16 vCPUs (AMD EPYC, Intel Xeon).", "r²SCAN+rVV10 relaxation of a slab in our DFT code, 3 runs (66 to 210 atoms): 97 to 2,406 s each on 16 vCPUs (Intel Xeon).", "r²SCAN+rVV10 single point of a slab in our DFT code, 3 runs (66 to 210 atoms): 61 to 322 s each on 16 vCPUs (AMD EPYC, Intel Xeon).", "HSE06 band edges of HfSiO₄, at listed points and over the zone, in our DFT code (12 atoms): 19 s on 16 vCPUs (AMD EPYC).", "HSE06 band edges of PbS, at listed points and over the zone, in our DFT code (2 atoms): 9 s on 16 vCPUs (AMD EPYC).", "HSE06 band edges of PbS over the zone, without and with spin–orbit coupling, each started from r²SCAN, in our DFT code (2 atoms): 54 s on 16 vCPUs (Intel Xeon)."]}